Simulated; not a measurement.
{"material": "P2₁/c La₂SiO₅(010) on F-43m BAs(110)", "family": "junctions of semiconductors and insulators", "design": {"substrate": "BAs", "film": "La2SiO5", "fit": 1}, "method": "One abrupt interface between two stoichiometric slabs in vacuum, at 0 K, with the film strained to the substrate. Indices are on the axes of each space group's standard setting. Each crystal was relaxed beforehand in r²SCAN+rVV10 in VASP. The learned potential PET-MAD ranked its faces and endings, and with D3 chose the arrangement, and but for magnetic metals and some other magnets set the film's thinning and inner displacements and each slab's far face, which DFT holds as they are. r²SCAN+rVV10 in our DFT code (PAW, 480 eV, dipole correction) relaxed up to 6 Å on each side of the interface, and the same atoms of each slab alone, for up to three pairs of endings. The values are those of the pair with the highest work of separation less the cost of its two cuts, which is the potential's less what the bare slabs gain in DFT. Band edges are those of the unstrained bulk crystals in HSE06, plus any spin–orbit shift from r²SCAN in VASP, lined up by the atoms' potentials in each slab's middle, and followed to the interface along any field there.", "check_against_measurements": {"summary": "The valence offsets were compared with published measurements on 103 pairs, whatever face was measured, and the conduction offsets on 40, many of them derived from measured gaps. They were 0.91 and 0.93 eV off (root mean square). Half of the valence offsets were within 0.38 eV, but 19 missed by over 1 eV, and the worst by 3.9 eV. Sorted afterwards, those with a face that is said to be made neutral by a partly filled plane, or with a warning of a field, did no better than predicting no change, and those with a gap of over 6 eV were about 1.2 eV off. The work and the dipole are unchecked. About a fifth of the library was added after this comparison: most of its magnets, ordered alloys and semimetals, every crystal of over 24 atoms, and those with Pr, Nd or a noble gas.", "properties": {"valence offset": {"bar": "missed, with a mean error in a change of 0.92 eV, against a bar of 0.35 and 1.76 for predicting no change", "least_change_taken_as_resolved": "0.95 eV"}, "conduction offset": {"bar": "missed, with a mean error in a change of 0.70 eV, against a bar of 0.35 and 1.42 for predicting no change", "least_change_taken_as_resolved": "0.95 eV"}}}, "known_limit": "Our DFT code often warns that a k-mesh, which is shifted off Γ, lacks the crystal's symmetry. For 107 bulk crystals with that warning, the HSE06 gaps were within 0.1 eV of VASP's. Its effect on the slabs is untested.", "warnings": ["Only those faces of La₂SiO₅ that have small cells were tried, so it may have one of lower energy.", "Nothing tests how far the two crystals would react in time, or whether this interface could be grown. Other faces, endings or oxygen contents can give very different values."], "caution": "Some of these results are doubtful; see the notes after them.", "substrate": {"formula": "BAs", "space_group": "F-43m", "lattice_lengths_A": [4.78, 4.78, 4.78], "face": "(110)", "cells_in_the_ending": 1, "outer_planes_before_relaxing": "BAs, BAs at 1.7 Å", "on_the_relaxed_bare_face": "each element's outermost atom lies at a depth of 0.0 Å for As and 0.5 Å for B", "hse06_gap_eV": 1.75, "r2scan_rvv10_gap_without_spin_orbit_coupling_eV": 1.34, "spin_orbit_coupling_included": true, "bare_ionisation_energy_eV": 5.45, "bare_electron_affinity_eV": 3.69}, "film": {"formula": "La2SiO5", "space_group": "P2_1/c", "lattice_lengths_A": [9.279, 7.502, 7.012], "face": "(010)", "cells_in_the_ending": 1, "outer_planes_before_relaxing": "O, La₂O₂ at 0.8 Å, SiO at 1.3 Å, O at 1.6 Å", "on_the_relaxed_bare_face": "each element's outermost atom lies at a depth of 0.0 Å for O, 0.8 Å for La and 1.1 Å for Si", "note": "The lattice lengths are the unstrained crystal's, and the bare levels the strained film's.", "hse06_gap_eV": 6.24, "r2scan_rvv10_gap_without_spin_orbit_coupling_eV": 5.07, "spin_orbit_coupling_included": true, "bare_ionisation_energy_eV": 6.88, "bare_electron_affinity_eV": 0.64}, "fit": "2 cells of La₂SiO₅(010) on 8 of BAs(110), with [100] along [001], in 129.3 Å² and 384 atoms; the film is strained by +3.3% and +1.5% in the plane and −3.1% along its normal", "values": {"valence_offset_eV": -2.84, "conduction_offset_eV": 1.65, "work_of_separation_J_per_m2": 0.74, "shortest_distance_across_A": 1.43, "interface_dipole_eV": -1.4, "alignment": "straddling (type I), with the lower conduction edge in BAs and the higher valence edge in BAs"}, "standard_errors": {}, "definitions": {"valence_offset_eV": "The film's valence edge less the substrate's.", "conduction_offset_eV": "The film's conduction edge less the substrate's.", "work_of_separation_J_per_m2": "The energy to part the interface into two relaxed slabs, with the film still strained.", "shortest_distance_across_A": "The shortest distance between an atom of the substrate and one of the film.", "interface_dipole_eV": "How far joining raises the film's levels against the substrate's, from where a common vacuum level puts them."}, "search": ["the learned potential PET-MAD, with D3's dispersion, relaxed 32 placings, and has a work of separation of 0.83 J/m² for this one", "BAs ends, before relaxing and in one cell of its face, in BAs, BAs at 1.7 Å", "La₂SiO₅ ends, before relaxing and in one cell of its face, in O, La₂O₂ at 0.8 Å, SiO at 1.3 Å, O at 1.6 Å"], "other_endings": [], "bonding": "shortest distance across 1.43 Å (O–B, the film's atom first); contacts within 1.17 times their covalent radii and 0.7 Å of both atoms' shortest: O–B 1.5 per nm² at 1.43–1.46 Å, La–As 3.1 per nm² at 3.02–3.49 Å", "structure": {"cell_A": [[0.0, 9.561, 0.0], [-13.521, -4.78, 0.0], [0.0, 0.0, 56.0]], "symbols": "B As B As B As B As B As B As B As B As B As B As B As B As B As B As B As B As B As B As B As B As B As B As B As B As B As B As B As B As B As B As B As B As B As B As B As B As B As B As B As B As B As B As B As B As B As B As B As B As B As B As B As B As B As B As B As B As B As B As B As B As B As B As B As B As B As B As B As B As B As B As B As B As B As B As B As B As B As B As B As B As B As B As B As B As B As B As B As B As B As B As B As B As B As B As B As B As B As B As B As B As B As B As B As B As B As B As B As B As B As B As B As B As O La O O La Si O O O O Si La O O La O O La O O La Si O O O O Si La O O La O O La O O La Si O O O O Si La O O La O O La O O La Si O O O O Si La O O La O O La O O La Si O O O O Si La O O La O O La O O La Si O O O O Si La O O La O O La O O La Si O O O O Si La O O La O O La O O La Si O O O O Si La O O La O O La O O La Si O O O O Si La O O La O O La O O La Si O O O O Si La O O La O", "substrate_atoms": 224, "positions_from_the_learned_potential_A": [[-8.45, 2.12, 7.6], [-10.14, 1.12, 7.07], [-10.14, 4.78, 8.9], [-8.45, 3.61, 8.92], [-8.45, 2.38, 10.62], [-10.14, 1.19, 10.6], [-10.14, 0.0, 12.29], [-8.45, 3.59, 12.29], [-8.45, 2.39, 13.98], [-10.14, 1.2, 13.98], [-10.14, 0.0, 15.67], [-8.45, 3.59, 15.67], [-8.45, 2.39, 17.36], [-10.14, 1.2, 17.36], [-10.14, 4.78, 19.06], [-8.45, 3.59, 19.06], [-8.45, 2.39, 20.75], [-10.14, 1.2, 20.75], [-10.14, 0.0, 22.44], [-8.45, 3.59, 22.44], [-8.45, 2.39, 24.13], [-10.14, 1.2, 24.13], [-10.14, -0.02, 25.79], [-8.45, 3.6, 25.79], [-8.43, 2.43, 27.48], [-10.13, 1.26, 27.46], [-10.15, -0.2, 28.77], [-8.43, 3.62, 29.18], [-8.45, -2.66, 7.6], [-10.14, 5.9, 7.07], [-10.14, -0.0, 8.9], [-8.45, -1.17, 8.92], [-8.45, -2.4, 10.62], [-10.14, 5.97, 10.6], [-10.14, 4.78, 12.29], [-8.45, -1.2, 12.29], [-8.45, -2.39, 13.98], [-10.14, 5.98, 13.98], [-10.14, 4.78, 15.67], [-8.45, -1.2, 15.67], [-8.45, -2.39, 17.36], [-10.14, 5.98, 17.36], [-10.14, -0.0, 19.06], [-8.45, -1.2, 19.06], [-8.45, -2.39, 20.75], [-10.14, 5.98, 20.75], [-10.14, 4.78, 22.44], [-8.45, -1.2, 22.44], [-8.45, -2.39, 24.13], [-10.14, 5.98, 24.13], [-10.15, 4.78, 25.8], [-8.45, -1.2, 25.8], [-8.44, -2.43, 27.46], [-10.16, -3.56, 27.5], [-10.17, 4.52, 28.84], [-8.46, -1.22, 29.16], [-5.07, 2.12, 7.6], [-6.76, 1.12, 7.07], [-6.76, 4.78, 8.9], [-5.07, 3.61, 8.92], [-5.07, 2.38, 10.62], [-6.76, 1.19, 10.6], [-6.76, 0.0, 12.29], [-5.07, 3.59, 12.29], [-5.07, 2.39, 13.98], [-6.76, 1.2, 13.98], [-6.76, 0.0, 15.67], [-5.07, 3.59, 15.67], [-5.07, 2.39, 17.36], [-6.76, 1.2, 17.36], [-6.76, 4.78, 19.06], [-5.07, 3.59, 19.06], [-5.07, 2.39, 20.75], [-6.76, 1.2, 20.75], [-6.76, 0.0, 22.44], [-5.07, 3.59, 22.44], [-5.07, 2.39, 24.13], [-6.76, 1.2, 24.13], [-6.75, -0.0, 25.8], [-5.07, 3.58, 25.82], [-5.06, 2.43, 27.54], [-6.75, 1.26, 27.5], [-6.74, -0.23, 28.79], [-5.07, 3.54, 29.35], [-5.07, 6.9, 7.6], [-6.76, 5.9, 7.07], [-6.76, -0.0, 8.9], [-5.07, -1.17, 8.92], [-5.07, 7.16, 10.62], [-6.76, 5.97, 10.6], [-6.76, 4.78, 12.29], [-5.07, -1.2, 12.29], [-5.07, 7.17, 13.98], [-6.76, 5.98, 13.98], [-6.76, 4.78, 15.67], [-5.07, -1.2, 15.67], [-5.07, 7.17, 17.36], [-6.76, 5.98, 17.36], [-6.76, -0.0, 19.06], [-5.07, -1.2, 19.06], [-5.07, 7.17, 20.75], [-6.76, 5.98, 20.75], [-6.76, 4.78, 22.44], [-5.07, -1.2, 22.44], [-5.07, 7.17, 24.13], [-6.76, 5.98, 24.13], [-6.75, 4.78, 25.82], [-5.07, -1.19, 25.81], [-5.09, 7.17, 27.49], [-6.75, 5.98, 27.5], [-6.73, 4.93, 29.29], [-5.1, -1.25, 29.32], [-1.69, 2.12, 7.6], [-3.38, 1.12, 7.07], [-3.38, 4.78, 8.9], [-1.69, 3.61, 8.92], [-1.69, 2.38, 10.62], [-3.38, 1.19, 10.6], [-3.38, 0.0, 12.29], [-1.69, 3.59, 12.29], [-1.69, 2.39, 13.98], [-3.38, 1.2, 13.98], [-3.38, 0.0, 15.67], [-1.69, 3.59, 15.67], [-1.69, 2.39, 17.36], [-3.38, 1.2, 17.36], [-3.38, 4.78, 19.06], [-1.69, 3.59, 19.06], [-1.69, 2.39, 20.75], [-3.38, 1.2, 20.75], [-3.38, 0.0, 22.44], [-1.69, 3.59, 22.44], [-1.69, 2.39, 24.13], [-3.38, 1.2, 24.13], [-3.38, -0.01, 25.8], [-1.68, 3.56, 25.81], [-1.66, 2.32, 27.47], [-3.38, 1.21, 27.51], [-3.4, -0.31, 28.82], [-1.67, 3.49, 29.19], [-1.69, 6.9, 7.6], [-3.38, 5.9, 7.07], [-3.38, -0.0, 8.9], [-1.69, 8.39, 8.92], [-1.69, 7.16, 10.62], [-3.38, 5.97, 10.6], [-3.38, 4.78, 12.29], [-1.69, 8.37, 12.29], [-1.69, 7.17, 13.98], [-3.38, 5.98, 13.98], [-3.38, 4.78, 15.67], [-1.69, 8.37, 15.67], [-1.69, 7.17, 17.36], [-3.38, 5.98, 17.36], [-3.38, -0.0, 19.06], [-1.69, 8.37, 19.06], [-1.69, 7.17, 20.75], [-3.38, 5.98, 20.75], [-3.38, 4.78, 22.44], [-1.69, 8.37, 22.44], [-1.69, 7.17, 24.13], [-3.38, 5.98, 24.13], [-3.39, 4.76, 25.79], [-1.69, 8.36, 25.82], [-1.73, 7.13, 27.48], [-3.41, 5.97, 27.48], [-3.41, 4.5, 28.84], [-1.79, 8.15, 29.28], [-11.83, -2.66, 7.6], [-0.0, 1.12, 7.07], [-0.0, 4.78, 8.9], [-11.83, -1.17, 8.92], [-11.83, -2.4, 10.62], [-13.52, -3.59, 10.6], [0.0, 0.0, 12.29], [-11.83, -1.2, 12.29], [-11.83, -2.39, 13.98], [0.0, 1.2, 13.98], [0.0, 0.0, 15.67], [-11.83, -1.2, 15.67], [-11.83, -2.39, 17.36], [0.0, 1.2, 17.36], [0.0, 4.78, 19.06], [-11.83, -1.2, 19.06], [-11.83, -2.39, 20.75], [0.0, 1.2, 20.75], [0.0, 0.0, 22.44], [-11.83, -1.2, 22.44], [-11.83, -2.39, 24.13], [0.0, 1.2, 24.13], [-13.52, 4.78, 25.87], [-11.84, -1.21, 25.83], [-11.87, -2.42, 27.54], [-0.0, 1.12, 27.66], [-0.03, 9.32, 29.42], [-11.8, -1.21, 29.33], [-11.83, 2.12, 7.6], [-0.0, 5.9, 7.07], [-0.0, 9.56, 8.9], [-11.83, 3.61, 8.92], [-11.83, 2.38, 10.62], [-13.52, 1.19, 10.6], [0.0, 4.78, 12.29], [-11.83, 3.59, 12.29], [-11.83, 2.39, 13.98], [0.0, 5.98, 13.98], [0.0, 4.78, 15.67], [-11.83, 3.59, 15.67], [-11.83, 2.39, 17.36], [0.0, 5.98, 17.36], [0.0, 9.56, 19.06], [-11.83, 3.59, 19.06], [-11.83, 2.39, 20.75], [0.0, 5.98, 20.75], [0.0, 4.78, 22.44], [-11.83, 3.59, 22.44], [-11.83, 2.39, 24.13], [0.0, 5.98, 24.13], [-0.0, 4.77, 25.79], [-11.84, 3.59, 25.81], [-11.82, 2.4, 27.49], [-13.52, 1.23, 27.49], [-13.49, -0.26, 28.79], [-11.77, 3.43, 29.29], [-5.29, -0.27, 48.93], [-3.65, 7.96, 47.86], [-12.8, -0.06, 48.16], [-2.8, 5.76, 48.17], [-4.56, 4.29, 48.15], [-5.73, 0.77, 47.8], [-5.46, 6.45, 47.71], [-1.38, 8.84, 47.41], [-4.47, 0.69, 46.73], [-0.28, 2.73, 46.83], [-13.46, 3.81, 46.68], [-1.25, 5.03, 46.57], [-3.27, 3.48, 46.46], [-6.39, 4.61, 46.31], [-2.17, 1.21, 46.08], [-13.45, 4.78, 45.37], [-3.33, 8.33, 45.43], [-5.62, 0.01, 44.62], [-2.86, 5.79, 44.58], [-13.34, -0.14, 44.53], [-4.74, 3.83, 44.54], [-3.2, 7.34, 44.17], [-3.78, 1.54, 44.1], [-1.23, 1.76, 43.86], [-4.58, 7.54, 43.31], [-2.02, 7.74, 43.08], [-2.62, 1.89, 43.01], [-1.11, 5.44, 42.68], [-6.0, 4.64, 42.7], [-2.92, 3.46, 42.62], [-0.17, 9.31, 42.54], [-2.54, 0.89, 41.74], [-5.92, -0.31, 41.82], [-3.55, 8.11, 41.02], [-13.06, -0.12, 40.94], [-2.62, 5.83, 40.86], [-4.49, 4.25, 40.88], [-6.0, 0.69, 40.55], [-5.4, 6.55, 40.48], [-1.2, 8.74, 40.25], [-4.62, 0.53, 39.68], [-0.42, 2.72, 39.45], [-13.34, 3.8, 39.37], [-1.32, 5.02, 39.05], [-3.19, 3.44, 39.07], [-6.28, 4.61, 38.99], [-2.26, 1.15, 38.9], [-13.41, 4.8, 38.11], [-3.27, 8.38, 38.18], [-5.64, -0.04, 37.39], [-2.9, 5.81, 37.3], [-13.33, -0.15, 37.22], [-4.7, 3.83, 37.24], [-3.2, 7.38, 36.92], [-3.8, 1.53, 36.84], [-1.24, 1.73, 36.62], [-4.59, 7.47, 36.07], [-2.04, 7.77, 35.81], [-2.62, 1.94, 35.76], [-1.09, 5.45, 35.41], [-6.03, 4.67, 35.45], [-2.94, 3.51, 35.41], [-0.22, 9.33, 35.3], [-2.54, 0.98, 34.48], [-5.86, -0.52, 34.53], [-3.61, 8.07, 33.8], [-12.99, -0.1, 33.65], [-2.56, 5.89, 33.53], [-4.55, 4.19, 33.52], [-5.92, 0.52, 33.28], [-5.55, 6.46, 32.89], [-1.4, 8.89, 32.9], [-4.49, 0.38, 32.5], [-0.47, 2.75, 32.4], [-0.01, 8.64, 32.09], [-1.25, 5.04, 31.83], [-3.03, 3.53, 32.04], [-6.66, 4.21, 32.39], [-2.34, 1.43, 31.84], [-0.08, 0.17, 30.82], [-12.05, -2.66, 48.93], [-10.42, 5.57, 47.86], [-6.04, 2.33, 48.16], [-9.56, 3.37, 48.17], [-11.32, 1.9, 48.15], [-12.49, -1.62, 47.8], [-12.22, 4.06, 47.71], [-8.14, 6.45, 47.41], [-11.23, -1.7, 46.73], [-7.04, 0.34, 46.83], [-6.7, 6.2, 46.68], [-8.01, 2.64, 46.57], [-10.03, 1.09, 46.46], [-13.15, 2.22, 46.31], [-8.93, -1.18, 46.08], [-6.68, 7.17, 45.37], [-10.09, 5.94, 45.43], [-12.39, -2.38, 44.62], [-9.62, 3.4, 44.58], [-6.58, 2.25, 44.53], [-11.5, 1.44, 44.54], [-9.96, 4.95, 44.17], [-10.54, -0.85, 44.1], [-7.99, -0.63, 43.86], [-11.34, 5.15, 43.31], [-8.78, 5.35, 43.08], [-9.38, -0.5, 43.01], [-7.87, 3.05, 42.68], [-12.76, 2.25, 42.7], [-9.68, 1.07, 42.62], [-6.93, 6.92, 42.54], [-9.3, -1.5, 41.74], [-12.68, -2.7, 41.82], [-10.31, 5.72, 41.02], [-6.29, 2.27, 40.94], [-9.38, 3.44, 40.86], [-11.25, 1.86, 40.88], [-12.76, -1.7, 40.55], [-12.16, 4.16, 40.48], [-7.96, 6.35, 40.25], [-11.38, -1.86, 39.68], [-7.18, 0.33, 39.45], [-6.58, 6.19, 39.37], [-8.08, 2.63, 39.05], [-9.95, 1.05, 39.07], [-13.04, 2.22, 38.99], [-9.02, -1.24, 38.9], [-6.65, 7.19, 38.11], [-10.03, 5.99, 38.18], [-12.4, -2.43, 37.39], [-9.66, 3.42, 37.3], [-6.57, 2.24, 37.22], [-11.46, 1.44, 37.24], [-9.96, 4.99, 36.92], [-10.56, -0.86, 36.84], [-8.0, -0.66, 36.62], [-11.35, 5.11, 36.06], [-8.8, 5.36, 35.81], [-9.38, -0.49, 35.75], [-7.85, 3.04, 35.36], [-12.79, 2.29, 35.43], [-9.71, 1.04, 35.31], [-6.93, 6.89, 35.26], [-9.22, -1.55, 34.54], [-12.7, -2.62, 34.73], [-10.39, 5.65, 33.85], [-6.21, 2.04, 33.81], [-9.44, 3.43, 33.55], [-11.39, 1.94, 33.41], [-12.74, -1.72, 33.38], [-12.33, 4.29, 33.14], [-8.17, 6.36, 32.67], [-11.31, -2.01, 32.65], [-7.19, 0.2, 32.3], [-6.78, 5.78, 32.03], [-8.04, 2.4, 31.89], [-9.92, 1.05, 31.92], [-13.33, 2.27, 31.87], [-9.23, -1.07, 32.08], [-6.76, 5.83, 30.4]], "relaxed_positions_A": [[-8.45, 2.12, 7.6], [-10.14, 1.12, 7.07], [-10.14, 4.78, 8.9], [-8.45, 3.61, 8.92], [-8.45, 2.38, 10.62], [-10.14, 1.19, 10.6], [-10.14, 0.0, 12.29], [-8.45, 3.59, 12.29], [-8.45, 2.39, 13.98], [-10.14, 1.2, 13.98], [-10.14, 0.0, 15.67], [-8.45, 3.59, 15.67], [-8.45, 2.39, 17.36], [-10.14, 1.2, 17.36], [-10.14, 4.78, 19.06], [-8.45, 3.59, 19.06], [-8.45, 2.39, 20.75], [-10.14, 1.2, 20.75], [-10.14, 0.0, 22.44], [-8.45, 3.59, 22.44], [-8.45, 2.39, 24.13], [-10.14, 1.2, 24.13], [-10.14, -0.02, 25.8], [-8.44, 3.6, 25.8], [-8.43, 2.44, 27.49], [-10.13, 1.26, 27.45], [-10.15, -0.2, 28.76], [-8.42, 3.63, 29.22], [-8.45, -2.66, 7.6], [-10.14, 5.9, 7.07], [-10.14, -0.0, 8.9], [-8.45, -1.17, 8.92], [-8.45, -2.4, 10.62], [-10.14, 5.97, 10.6], [-10.14, 4.78, 12.29], [-8.45, -1.2, 12.29], [-8.45, -2.39, 13.98], [-10.14, 5.98, 13.98], [-10.14, 4.78, 15.67], [-8.45, -1.2, 15.67], [-8.45, -2.39, 17.36], [-10.14, 5.98, 17.36], [-10.14, 0.0, 19.06], [-8.45, -1.2, 19.06], [-8.45, -2.39, 20.75], [-10.14, 5.98, 20.75], [-10.14, 4.78, 22.44], [-8.45, -1.2, 22.44], [-8.45, -2.39, 24.13], [-10.14, 5.98, 24.13], [-10.15, 4.77, 25.8], [-8.45, -1.2, 25.81], [-8.44, -2.43, 27.46], [-10.16, -3.56, 27.51], [-10.18, 4.5, 28.83], [-8.45, -1.22, 29.19], [-5.07, 2.12, 7.6], [-6.76, 1.12, 7.07], [-6.76, 4.78, 8.9], [-5.07, 3.61, 8.92], [-5.07, 2.38, 10.62], [-6.76, 1.19, 10.6], [-6.76, 0.0, 12.29], [-5.07, 3.59, 12.29], [-5.07, 2.39, 13.98], [-6.76, 1.2, 13.98], [-6.76, 0.0, 15.67], [-5.07, 3.59, 15.67], [-5.07, 2.39, 17.36], [-6.76, 1.2, 17.36], [-6.76, 4.78, 19.06], [-5.07, 3.59, 19.06], [-5.07, 2.39, 20.75], [-6.76, 1.2, 20.75], [-6.76, 0.0, 22.44], [-5.07, 3.59, 22.44], [-5.07, 2.39, 24.13], [-6.76, 1.2, 24.13], [-6.76, -0.0, 25.81], [-5.07, 3.58, 25.82], [-5.05, 2.44, 27.54], [-6.74, 1.27, 27.5], [-6.73, -0.24, 28.79], [-5.07, 3.52, 29.38], [-5.07, 6.9, 7.6], [-6.76, 5.9, 7.07], [-6.76, -0.0, 8.9], [-5.07, -1.17, 8.92], [-5.07, 7.16, 10.62], [-6.76, 5.97, 10.6], [-6.76, 4.78, 12.29], [-5.07, -1.2, 12.29], [-5.07, 7.17, 13.98], [-6.76, 5.98, 13.98], [-6.76, 4.78, 15.67], [-5.07, -1.2, 15.67], [-5.07, 7.17, 17.36], [-6.76, 5.98, 17.36], [-6.76, 0.0, 19.06], [-5.07, -1.2, 19.06], [-5.07, 7.17, 20.75], [-6.76, 5.98, 20.75], [-6.76, 4.78, 22.44], [-5.07, -1.2, 22.44], [-5.07, 7.17, 24.13], [-6.76, 5.98, 24.13], [-6.75, 4.79, 25.82], [-5.07, -1.19, 25.82], [-5.08, 7.18, 27.5], [-6.74, 5.98, 27.53], [-6.72, 4.94, 29.33], [-5.09, -1.26, 29.36], [-1.69, 2.12, 7.6], [-3.38, 1.12, 7.07], [-3.38, 4.78, 8.9], [-1.69, 3.61, 8.92], [-1.69, 2.38, 10.62], [-3.38, 1.19, 10.6], [-3.38, 0.0, 12.29], [-1.69, 3.59, 12.29], [-1.69, 2.39, 13.98], [-3.38, 1.2, 13.98], [-3.38, 0.0, 15.67], [-1.69, 3.59, 15.67], [-1.69, 2.39, 17.36], [-3.38, 1.2, 17.36], [-3.38, 4.78, 19.06], [-1.69, 3.59, 19.06], [-1.69, 2.39, 20.75], [-3.38, 1.2, 20.75], [-3.38, 0.0, 22.44], [-1.69, 3.59, 22.44], [-1.69, 2.39, 24.13], [-3.38, 1.2, 24.13], [-3.38, -0.01, 25.8], [-1.68, 3.56, 25.82], [-1.66, 2.31, 27.46], [-3.39, 1.21, 27.51], [-3.41, -0.31, 28.82], [-1.67, 3.48, 29.22], [-1.69, 6.9, 7.6], [-3.38, 5.9, 7.07], [-3.38, -0.0, 8.9], [-1.69, 8.39, 8.92], [-1.69, 7.16, 10.62], [-3.38, 5.97, 10.6], [-3.38, 4.78, 12.29], [-1.69, 8.37, 12.29], [-1.69, 7.17, 13.98], [-3.38, 5.98, 13.98], [-3.38, 4.78, 15.67], [-1.69, 8.37, 15.67], [-1.69, 7.17, 17.36], [-3.38, 5.98, 17.36], [-3.38, 0.0, 19.06], [-1.69, 8.37, 19.06], [-1.69, 7.17, 20.75], [-3.38, 5.98, 20.75], [-3.38, 4.78, 22.44], [-1.69, 8.37, 22.44], [-1.69, 7.17, 24.13], [-3.38, 5.98, 24.13], [-3.38, 4.75, 25.79], [-1.69, 8.36, 25.82], [-1.72, 7.13, 27.47], [-3.4, 5.97, 27.48], [-3.4, 4.49, 28.83], [-1.8, 8.11, 29.3], [-11.83, -2.66, 7.6], [-0.0, 1.12, 7.07], [-0.0, 4.78, 8.9], [-11.83, -1.17, 8.92], [-11.83, -2.4, 10.62], [-13.52, -3.59, 10.6], [0.0, 0.0, 12.29], [-11.83, -1.2, 12.29], [-11.83, -2.39, 13.98], [0.0, 1.2, 13.98], [0.0, 0.0, 15.67], [-11.83, -1.2, 15.67], [-11.83, -2.39, 17.36], [0.0, 1.2, 17.36], [0.0, 4.78, 19.06], [-11.83, -1.2, 19.06], [-11.83, -2.39, 20.75], [0.0, 1.2, 20.75], [0.0, 0.0, 22.44], [-11.83, -1.2, 22.44], [-11.83, -2.39, 24.13], [0.0, 1.2, 24.13], [-13.52, 4.78, 25.87], [-11.84, -1.22, 25.84], [-11.87, -2.43, 27.54], [-0.0, 1.1, 27.68], [-0.03, 9.28, 29.46], [-11.81, -1.23, 29.35], [-11.83, 2.12, 7.6], [-0.0, 5.9, 7.07], [-0.0, 9.56, 8.9], [-11.83, 3.61, 8.92], [-11.83, 2.38, 10.62], [-13.52, 1.19, 10.6], [0.0, 4.78, 12.29], [-11.83, 3.59, 12.29], [-11.83, 2.39, 13.98], [0.0, 5.98, 13.98], [0.0, 4.78, 15.67], [-11.83, 3.59, 15.67], [-11.83, 2.39, 17.36], [0.0, 5.98, 17.36], [0.0, 9.56, 19.06], [-11.83, 3.59, 19.06], [-11.83, 2.39, 20.75], [0.0, 5.98, 20.75], [0.0, 4.78, 22.44], [-11.83, 3.59, 22.44], [-11.83, 2.39, 24.13], [0.0, 5.98, 24.13], [0.0, 4.76, 25.79], [-11.84, 3.59, 25.81], [-11.82, 2.4, 27.48], [-13.51, 1.23, 27.48], [-13.49, -0.27, 28.77], [-11.77, 3.38, 29.34], [-5.31, -0.28, 49.0], [-3.67, 7.95, 47.94], [-12.82, -0.07, 48.24], [-2.82, 5.75, 48.25], [-4.57, 4.28, 48.23], [-5.75, 0.76, 47.88], [-5.47, 6.44, 47.79], [-1.4, 8.82, 47.49], [-4.48, 0.68, 46.81], [-0.3, 2.72, 46.91], [-13.48, 3.8, 46.76], [-1.27, 5.02, 46.65], [-3.29, 3.47, 46.54], [-6.4, 4.6, 46.39], [-2.19, 1.2, 46.16], [-13.46, 4.77, 45.45], [-3.35, 8.32, 45.5], [-5.64, -0.0, 44.7], [-2.88, 5.78, 44.66], [-13.36, -0.15, 44.61], [-4.75, 3.82, 44.62], [-3.22, 7.32, 44.25], [-3.8, 1.52, 44.18], [-1.24, 1.75, 43.94], [-4.59, 7.53, 43.39], [-2.03, 7.73, 43.16], [-2.63, 1.87, 43.08], [-1.13, 5.43, 42.76], [-6.02, 4.62, 42.78], [-2.93, 3.45, 42.7], [-0.19, 9.3, 42.62], [-2.56, 0.88, 41.82], [-5.94, -0.32, 41.89], [-3.57, 8.1, 41.1], [-13.07, -0.14, 41.01], [-2.64, 5.82, 40.93], [-4.51, 4.23, 40.95], [-6.01, 0.68, 40.63], [-5.41, 6.53, 40.55], [-1.21, 8.73, 40.33], [-4.63, 0.52, 39.75], [-0.43, 2.71, 39.53], [-13.36, 3.78, 39.45], [-1.34, 5.01, 39.13], [-3.21, 3.42, 39.15], [-6.3, 4.6, 39.07], [-2.28, 1.14, 38.98], [-13.43, 4.78, 38.19], [-3.29, 8.37, 38.26], [-5.66, -0.06, 37.47], [-2.92, 5.79, 37.38], [-13.35, -0.16, 37.3], [-4.72, 3.81, 37.32], [-3.21, 7.37, 37.0], [-3.81, 1.51, 36.92], [-1.25, 1.72, 36.69], [-4.6, 7.47, 36.14], [-2.06, 7.75, 35.88], [-2.63, 1.92, 35.83], [-1.12, 5.44, 35.5], [-6.04, 4.66, 35.53], [-2.95, 3.49, 35.48], [-0.25, 9.32, 35.39], [-2.54, 0.96, 34.55], [-5.89, -0.53, 34.58], [-3.64, 8.05, 33.87], [-12.99, -0.11, 33.76], [-2.59, 5.88, 33.61], [-4.58, 4.18, 33.6], [-5.94, 0.52, 33.35], [-5.57, 6.44, 32.96], [-1.43, 8.86, 32.96], [-4.5, 0.39, 32.57], [-0.49, 2.75, 32.49], [-0.03, 8.62, 32.16], [-1.27, 5.02, 31.93], [-3.06, 3.54, 32.09], [-6.66, 4.18, 32.41], [-2.35, 1.43, 31.97], [-0.1, 0.12, 30.86], [-12.07, -2.67, 49.0], [-10.43, 5.56, 47.94], [-6.06, 2.32, 48.24], [-9.58, 3.36, 48.25], [-11.33, 1.89, 48.23], [-12.51, -1.63, 47.88], [-12.23, 4.05, 47.79], [-8.16, 6.43, 47.49], [-11.24, -1.71, 46.81], [-7.06, 0.33, 46.91], [-6.72, 6.19, 46.76], [-8.03, 2.63, 46.65], [-10.05, 1.08, 46.54], [-13.16, 2.21, 46.39], [-8.95, -1.19, 46.16], [-6.7, 7.16, 45.45], [-10.11, 5.93, 45.5], [-12.4, -2.39, 44.7], [-9.64, 3.39, 44.66], [-6.6, 2.24, 44.61], [-11.51, 1.43, 44.62], [-9.98, 4.93, 44.25], [-10.56, -0.87, 44.18], [-8.01, -0.64, 43.94], [-11.35, 5.14, 43.39], [-8.79, 5.34, 43.16], [-9.39, -0.52, 43.08], [-7.89, 3.04, 42.76], [-12.78, 2.23, 42.78], [-9.69, 1.06, 42.7], [-6.95, 6.91, 42.62], [-9.32, -1.51, 41.82], [-12.7, -2.71, 41.89], [-10.33, 5.71, 41.1], [-6.31, 2.25, 41.01], [-9.4, 3.43, 40.93], [-11.27, 1.84, 40.95], [-12.77, -1.71, 40.63], [-12.17, 4.14, 40.55], [-7.97, 6.34, 40.33], [-11.39, -1.87, 39.75], [-7.19, 0.32, 39.53], [-6.59, 6.17, 39.45], [-8.1, 2.62, 39.13], [-9.97, 1.03, 39.15], [-13.06, 2.21, 39.07], [-9.04, -1.25, 38.98], [-6.67, 7.17, 38.19], [-10.05, 5.98, 38.26], [-12.42, -2.45, 37.47], [-9.68, 3.4, 37.38], [-6.59, 2.23, 37.3], [-11.48, 1.42, 37.32], [-9.97, 4.98, 37.0], [-10.57, -0.88, 36.92], [-8.01, -0.67, 36.69], [-11.37, 5.09, 36.14], [-8.81, 5.34, 35.88], [-9.39, -0.51, 35.83], [-7.87, 3.03, 35.44], [-12.82, 2.28, 35.52], [-9.72, 1.03, 35.38], [-6.95, 6.88, 35.35], [-9.24, -1.56, 34.61], [-12.69, -2.64, 34.81], [-10.42, 5.65, 33.94], [-6.23, 2.04, 33.9], [-9.47, 3.43, 33.62], [-11.42, 1.92, 33.52], [-12.74, -1.73, 33.46], [-12.36, 4.28, 33.22], [-8.19, 6.32, 32.72], [-11.33, -2.02, 32.7], [-7.2, 0.22, 32.34], [-6.8, 5.76, 32.08], [-8.1, 2.39, 31.96], [-9.95, 1.01, 32.03], [-13.34, 2.25, 31.92], [-9.22, -1.08, 32.17], [-6.76, 5.84, 30.44]], "largest_force_eV_per_A": 0.03}, "notes_on_the_results": {"warnings": ["The joined cell has rearranged, moving an atom of O in La₂SiO₅ by 1.4 Å, and another search could end elsewhere."]}, "run_times": ["structure search with the learned potential PET-MAD and D3 (384 atoms): 1,445 s on 16 vCPUs (AMD EPYC).", "r²SCAN+rVV10 potentials and edges of a bulk crystal in our DFT code, 2 runs (2 to 32 atoms): 4 to 19 s each on 16 vCPUs (AMD EPYC, Intel Xeon).", "HSE06 band edges of a bulk crystal in our DFT code (2 atoms): 8 s on 16 vCPUs (Intel Xeon).", "HSE06 band edges of a bulk crystal in our DFT code (32 atoms): 12 s on 60 vCPUs (AMD EPYC).", "r²SCAN+rVV10 relaxation of a slab in our DFT code, 3 runs (160 to 384 atoms): 117 to 2,401 s each on 16 vCPUs (AMD EPYC).", "r²SCAN+rVV10 single point of a slab in our DFT code (384 atoms): 608 s on 60 vCPUs (AMD EPYC).", "r²SCAN+rVV10 single point of a slab in our DFT code, 2 runs (160 to 224 atoms): 151 to 262 s each on 16 vCPUs (AMD EPYC)."]}